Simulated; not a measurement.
{"series": "Reactions with TiCl4 in the gas: exchange of ligands, by its Ti–Cl, at a precursor's Br", "what_changes": "the precursor, which may be a fragment of one or the product of its earlier exchanges, and may never have been made", "about": "These values are gathered from the members' own records, and the series may have further members that aren't given here. A pair of members is compared in the methods that have both. The methods disagree on it if two put it in opposite orders, each by more than any stated margin, and it's otherwise too close to tell if one is within that margin. Signs are counted likewise. A percentage is null where the mean size is within the margin. Agreement between methods doesn't show that they're right.", "quantities": [{"quantity": "the reaction's enthalpy at 298 K, in kJ/mol", "methods_and_checks": ["Single points in def2-TZVPD in PySCF, on ωB97X-D3(BJ) structures (or in a few cases ωB97X-V's) that the learned potential OrbMol-v2 proposed, with harmonic thermal terms. Each is one reaction of free molecules in the gas, which was listed by rule, and the pair may react faster in another way. Against measurements on small molecules, ωB97M-V missed three of our five marks. Its reaction enthalpies are off by 7 kJ/mol on average (8%) in 27 cases with no transition metal, which passed, and by 20 (24%) in 14 with one, which missed. Its 16 rates of abstraction are off threefold on average, which passed. Its 12 other rates are off twentyfold, and their changes between like cases by 106%, which missed. The worst are its only two of transition metals: Ti(NMe2)4 with NH3 is ten million times too slow, for no known reason, and Fe(CO)4 with H2, which changes spin, 20,000 times too fast. Its 20 activation energies are off by 7 kJ/mol (42%), which missed. In that order CCSD(T), which lacks that Ti case, is off by 6%, 16%, elevenfold, eightfold and 21%. Four more cases have no calculated rate. Nearly all the rates are of silanes and germanes, and none is of Mo, W, Ru, Rh or Ir, nor of an exchange between centres, a silylation, an addition to an oxo or a transfer of O."], "members": [{"member": "BBr3 + TiCl4 → BBr2Cl + TiBrCl3", "ωB97M-V": -10.8, "PW6B95-D3(BJ)": -12.4, "PBE0-D3(BJ)": -11.5, "r²SCAN-D4": -11.5}, {"member": "MoBr4 + TiCl4 → MoBr3Cl + TiBrCl3 (MoBr4 as a triplet) (MoBr3Cl as a triplet)", "note": "Its own record has doubts.", "ωB97M-V": 7.1, "PW6B95-D3(BJ)": 7.2, "PBE0-D3(BJ)": 7.0, "r²SCAN-D4": 6.3}, {"member": "MoO2Br2 + TiCl4 → MoO2BrCl + TiBrCl3", "note": "Its own record has doubts.", "ωB97M-V": 5.1, "PW6B95-D3(BJ)": 4.4, "PBE0-D3(BJ)": 4.4, "r²SCAN-D4": 3.7}, {"member": "NbBr5 + TiCl4 → NbBr4Cl + TiBrCl3", "ωB97M-V": -0.6, "PW6B95-D3(BJ)": 0.6, "PBE0-D3(BJ)": 0.4, "r²SCAN-D4": -1.4}, {"member": "ScBr3 + TiCl4 → ScBr2Cl + TiBrCl3", "ωB97M-V": 1.1, "PW6B95-D3(BJ)": -0.2, "PBE0-D3(BJ)": 0.4, "r²SCAN-D4": 0.4}, {"member": "SiBr4 + TiCl4 → SiBr3Cl + TiBrCl3", "ωB97M-V": -5.2, "PW6B95-D3(BJ)": -6.2, "PBE0-D3(BJ)": -5.3, "r²SCAN-D4": -6.6}, {"member": "TaBr5 + TiCl4 → TaBr4Cl + TiBrCl3", "ωB97M-V": -3.5, "PW6B95-D3(BJ)": -2.6, "PBE0-D3(BJ)": -2.7, "r²SCAN-D4": -4.4}, {"member": "TiBr4 + TiCl4 → TiBr3Cl + TiBrCl3", "ωB97M-V": 0.1, "PW6B95-D3(BJ)": 0.4, "PBE0-D3(BJ)": 0.2, "r²SCAN-D4": -0.1}, {"member": "WBr5 + TiCl4 → WBr4Cl + TiBrCl3", "note": "Its own record has doubts.", "ωB97M-V": -0.1, "PW6B95-D3(BJ)": 0.8, "PBE0-D3(BJ)": 0.4, "r²SCAN-D4": -1.3}], "agreement": {"margin": 4.0, "all methods": {"on_each_member's_sign": {"agree": 3, "disagree": 0, "too_close_to_tell": 6}, "on_each_pair's_order": {"agree": 20, "disagree": 0, "too_close_to_tell": 16}}, "PW6B95-D3(BJ) against ωB97M-V": {"on_each_member's_sign": {"agree": 4, "disagree": 0, "too_close_to_tell": 5}, "on_each_pair's_order": {"agree": 20, "disagree": 0, "too_close_to_tell": 16}, "mean_difference": -0.133, "mean_absolute_difference_as_percent_of_the_mean_size": null, "mean_absolute_difference_in_changes_between_members_as_percent_of_their_mean_size": 20.1}, "PBE0-D3(BJ) against ωB97M-V": {"on_each_member's_sign": {"agree": 4, "disagree": 0, "too_close_to_tell": 5}, "on_each_pair's_order": {"agree": 21, "disagree": 0, "too_close_to_tell": 15}, "mean_difference": 0.0111, "mean_absolute_difference_as_percent_of_the_mean_size": null, "mean_absolute_difference_in_changes_between_members_as_percent_of_their_mean_size": 12.4}, "r²SCAN-D4 against ωB97M-V": {"on_each_member's_sign": {"agree": 3, "disagree": 0, "too_close_to_tell": 6}, "on_each_pair's_order": {"agree": 23, "disagree": 0, "too_close_to_tell": 13}, "mean_difference": -0.9, "mean_absolute_difference_as_percent_of_the_mean_size": null, "mean_absolute_difference_in_changes_between_members_as_percent_of_their_mean_size": 7.1}}}, {"quantity": "the enthalpy of the fastest path's highest saddle over the free reactants at 298 K, in kJ/mol", "methods_and_checks": ["Single points in def2-TZVPD in PySCF, on ωB97X-D3(BJ) structures (or in a few cases ωB97X-V's) that the learned potential OrbMol-v2 proposed, with harmonic thermal terms. Each is one reaction of free molecules in the gas, which was listed by rule, and the pair may react faster in another way. Against measurements on small molecules, ωB97M-V missed three of our five marks. Its reaction enthalpies are off by 7 kJ/mol on average (8%) in 27 cases with no transition metal, which passed, and by 20 (24%) in 14 with one, which missed. Its 16 rates of abstraction are off threefold on average, which passed. Its 12 other rates are off twentyfold, and their changes between like cases by 106%, which missed. The worst are its only two of transition metals: Ti(NMe2)4 with NH3 is ten million times too slow, for no known reason, and Fe(CO)4 with H2, which changes spin, 20,000 times too fast. Its 20 activation energies are off by 7 kJ/mol (42%), which missed. In that order CCSD(T), which lacks that Ti case, is off by 6%, 16%, elevenfold, eightfold and 21%. Four more cases have no calculated rate. Nearly all the rates are of silanes and germanes, and none is of Mo, W, Ru, Rh or Ir, nor of an exchange between centres, a silylation, an addition to an oxo or a transfer of O."], "members": [{"member": "BBr3 + TiCl4 → BBr2Cl + TiBrCl3", "ωB97M-V": 33.5, "PW6B95-D3(BJ)": 29.5, "PBE0-D3(BJ)": 28.5, "r²SCAN-D4": 36.4}, {"member": "MoBr4 + TiCl4 → MoBr3Cl + TiBrCl3 (MoBr4 as a triplet) (MoBr3Cl as a triplet)", "note": "Its own record has doubts.", "ωB97M-V": 13.7, "PW6B95-D3(BJ)": 4.8, "PBE0-D3(BJ)": 7.7, "r²SCAN-D4": 20.7}, {"member": "MoO2Br2 + TiCl4 → MoO2BrCl + TiBrCl3", "note": "Its own record has doubts.", "ωB97M-V": 27.3, "PW6B95-D3(BJ)": 19.1, "PBE0-D3(BJ)": 25.0, "r²SCAN-D4": 30.6}, {"member": "SiBr4 + TiCl4 → SiBr3Cl + TiBrCl3", "ωB97M-V": 121.0, "PW6B95-D3(BJ)": 106.7, "PBE0-D3(BJ)": 108.3, "r²SCAN-D4": 117.8}, {"member": "TiBr4 + TiCl4 → TiBr3Cl + TiBrCl3", "ωB97M-V": 14.4, "PW6B95-D3(BJ)": 3.0, "PBE0-D3(BJ)": 10.3, "r²SCAN-D4": 18.5}, {"member": "WBr5 + TiCl4 → WBr4Cl + TiBrCl3", "note": "Its own record has doubts.", "ωB97M-V": -11.3, "PW6B95-D3(BJ)": -19.1, "PBE0-D3(BJ)": -11.3, "r²SCAN-D4": -2.2}], "agreement": {"margin": 4.0, "all methods": {"on_each_member's_sign": {"agree": 4, "disagree": 0, "too_close_to_tell": 2}, "on_each_pair's_order": {"agree": 13, "disagree": 0, "too_close_to_tell": 2}}, "PW6B95-D3(BJ) against ωB97M-V": {"on_each_member's_sign": {"agree": 5, "disagree": 0, "too_close_to_tell": 1}, "on_each_pair's_order": {"agree": 14, "disagree": 0, "too_close_to_tell": 1}, "mean_difference": -9.1, "mean_absolute_difference_as_percent_of_the_mean_size": 24.7, "mean_absolute_difference_in_changes_between_members_as_percent_of_their_mean_size": 8.6}, "PBE0-D3(BJ) against ωB97M-V": {"on_each_member's_sign": {"agree": 6, "disagree": 0}, "on_each_pair's_order": {"agree": 13, "disagree": 0, "too_close_to_tell": 2}, "mean_difference": -5.02, "mean_absolute_difference_as_percent_of_the_mean_size": 13.6, "mean_absolute_difference_in_changes_between_members_as_percent_of_their_mean_size": 10.3}, "r²SCAN-D4 against ωB97M-V": {"on_each_member's_sign": {"agree": 5, "disagree": 0, "too_close_to_tell": 1}, "on_each_pair's_order": {"agree": 14, "disagree": 0, "too_close_to_tell": 1}, "mean_difference": 3.87, "mean_absolute_difference_as_percent_of_the_mean_size": 13.4, "mean_absolute_difference_in_changes_between_members_as_percent_of_their_mean_size": 10.2}}}]}